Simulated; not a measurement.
{"formula": "Y2NbNi9", "space_group": "P4/mmm", "property": "orbital make-up of the electronic states", "method": {"name": "r²SCAN, with Löwdin's projections of the states", "program": "our DFT code", "known_error": "In our tests on 61 crystals, our DFT code and VASP agreed within 0.05 eV on a centre and 1 point on a share nine times in ten, but another choice of orbitals often changes a share by 10 to 60% of itself, and typically moves a centre by 0.1 eV, or by 0.3 for an early metal's d and 0.7 for a metal's p."}, "notes": ["Our DFT code projects the states on free atoms' orbitals, made orthogonal by Löwdin's method, and our own script averages over energy, so counts and shares are approximate.", "A shell's centre is the mean energy of the middle 80% of its filled states, over all its element's atoms, and its marks are the means around their 10% and 90% points. Its count includes its share of the bonds, so a formally empty shell has one too.", "Energies are from the Fermi level, and states are counted down to −12 eV, or −17 for Y 4d and Nb 4d. A shell may have gaps between its marks, so its centre is a mean and needn't be a level. Weight in a distant band can pull a mark far out, and the centre too.", "Densities of states are of both spins, and are converged to about 5%, except beside narrow peaks and in dips. Those at the Fermi level are averaged over about 0.1 eV, so beside a steep edge they take in its tail.", "The rest of the states lies in shells that aren't named, such as most elements' outer s, or in no orbital, as between the atoms. Most metals' empty p shells aren't projected on, so their neighbours' counts and shares take in part of that weight.", "The d shell of Y is wide enough to take in part of the neighbours' states, so its weight in the filled states and at the Fermi level can be too high."], "values": {"filled_shells": {"Y 4d": {"electrons_per_atom": 2.6, "centre_eV": -2.66, "lower_mark_eV": -4.3, "upper_mark_eV": -0.9}, "Nb 4d": {"electrons_per_atom": 4.4, "centre_eV": -3.42, "lower_mark_eV": -4.9, "upper_mark_eV": -1.1}, "Ni 3d": {"electrons_per_atom": 8.9, "centre_eV": -1.79, "lower_mark_eV": -3.3, "upper_mark_eV": -0.6}}, "states_at_the_fermi_level_per_eV_per_atom": 0.23, "mean_states_per_eV_per_atom_in_ranges_from_the_fermi_level": {"−1.5 to 0 eV": 2.04, "−0.3 to 0 eV": 0.75, "0 to 0.3 eV": 0.13, "0 to 1.5 eV": 0.56}, "shares_at_the_fermi_level_percent": {"Ni 3d": 68, "Nb 4d": 7, "Y 4d": 6, "the rest": 18}, "states_at_the_fermi_level_per_eV_per_atom_of_its_element": {"Y 4d": 0.088, "Nb 4d": 0.19, "Ni 3d": 0.2}}, "structure": {"cell": {"a": 3.751, "c": 11.327}, "sites": [["Y", "2g", 0, 0, 0.3304], ["Nb", "1a", 0, 0, 0], ["Ni", "1c", 0.5, 0.5, 0], ["Ni", "2e", 0, 0.5, 0.5], ["Ni", "2h", 0.5, 0.5, 0.323], ["Ni", "4i", 0, 0.5, 0.1506]], "relaxed_in": "r²SCAN", "starting_structure": "a guess, made by putting other elements into a known structure and scaling its cell"}, "ground_state": {"method": "r²SCAN", "program": "our DFT code", "energy_above_hull_meV_per_atom": 120, "magnetic_order": "none"}, "notes_on_the_results": {"notes": ["Within 1.5 eV of the Fermi level the density of states, per eV and atom and averaged over about 0.1 eV, is highest (3.32) at −1.30 eV. It stays above half of that from −2.88 to −0.63 eV, which reaches beyond those 1.5 eV. Within 1.5 eV of the Fermi level it is lowest (0.066) at +0.50 eV."]}, "run_times": {"this_property": ["Our DFT code, r²SCAN single point with density of states (12 atoms, 400 k-points, 1,944-point k-mesh for the density of states): 28 s on 16 vCPUs (AMD EPYC)."]}}